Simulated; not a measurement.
{"property": "local vibrational modes of a defect", "host": "α-Al₂O₃", "formula": "Al2O3", "defect": "N on a site of O paired with a vacancy of O", "symbol": "N_O–v_O", "charge": "+1", "space_group_of_the_host": "R-3c", "series": ["Local modes of N on a site of O paired with another defect, in α-Al₂O₃", "Local modes of N_O–v_O in α-Al₂O₃, by charge", "Local modes of N_O–v_O(+1) across hosts"], "method": "Every value is calculated by DFT, and not measured, in the plane-wave PAW program VASP 6.6.1, and is in the meta-GGA r²SCAN unless it's under another method's name. The cell has 80 sites, on the lattice of r²SCAN in our DFT code, with one mean-value k-point, a cutoff of 500 eV and the PAW files Al, N_GW_new and O_GW_new. Its charge has a uniform background, and its forces no correction for that. Each run began with a rough one in PBEsol, from neutral atoms, whose mismatch in charge can set off a BRMIX warning there. The form and spin that it starts from were the lowest at this charge in HSE06, in a search of many sites, shapes and spins in our DFT code, on an earlier build, in which this charge is stable for some Fermi levels. That leaves out states whose carrier spreads into the host's bands. Such a search misses a lower form in about 4% of cases. r²SCAN relaxed that start, and moved the light atom (N#1) by ±0.02 Å along three axes. The other force constants began as the perfect supercell's in r²SCAN, with guessed springs for new bonds. Those that a local mode needs were then calculated, by further moves along it, until at least 95% of it lay along calculated moves. That analysis is by our own code. To compare methods, the screened hybrid HSE06 and the GGAs PBEsol and RPBE were each set to relax the defect in that cell, and to move it there along the highest of those modes, up to three (only the highest of a degenerate set), allowing for a small change in their shape. All keep that one lattice. Each method's own would change its values. There is no dispersion term, spin–orbit coupling, temperature or zero-point expansion of the lattice.", "lab_check": "For modes of heavier atoms, r²SCAN passed a check against 45 measured lines in semiconductors, with none in an oxide. It found no mode for one. Its harmonic values of the rest were 2.0% off on average and 9% at worst, and its changes between defects in one host were 8% off, with the right sign in 269 of the 270 that were over 3%. HSE06 was about 2% off, and PBEsol and RPBE 3 to 4% too low. Over both H and heavier atoms, 45 isotope shifts were 4.6% off. Most of the measured lines were read in abstracts, reviews and tables, and no mode in a gap of the host's bands was among them.", "known_error": "In 95 defects in oxides, nitrides and other crystals with wide gaps, a cell of about twice this size changed local modes by 0.5% on average and 2.6% at most, but for one that relaxed otherwise. A 2×2×2 k-mesh changed those of about 120 defects by 0.2% on average and 3% at most. Harder PAW files at 950 eV changed 115 defects' modes by 0.5% on average and 7% at most. Moving every atom changed three defects' by at most 0.2%. A mode near a band's edge can count as local in one cell and not in another, and one can be missed if it's weakly localised, above all in a gap, or if it lies mostly on a displaced neighbour. Under 1,000 cm⁻¹ HSE06's values, which come from its forces, are now and then rough. ", "definitions": "A local mode here lies outside the perfect crystal's phonon bands (over 1% above their top, or in a gap and 2.5% clear of them), and has at least 30% of its kinetic energy on the light atoms and their neighbours. The defect's other atoms may have modes of their own, which are given apart, and only where they were calculated and lie over 2% above the bands. The point group is that of the atoms within about 3 Å of the defect, to 0.05 Å. Modes that it makes degenerate are given as one, at their mean, since the cell's shape and its k-points can split them, and can lower the point group too. Wavenumbers are harmonic unless they're called anharmonic, and are for each element's commonest isotope. Whether a mode shows in infrared absorption or Raman scattering isn't calculated. A light atom's force constants and own wavenumbers are with every other atom held, along its three principal axes, and aren't lines of a spectrum. Its quartiles are those of the wavenumbers among which its kinetic energy along that axis is shared once all atoms move. Inside the host's bands these are rough, since they rest mostly on the perfect crystal's force constants, and are no sharp lines. A small v is a vacancy.", "structure_in_r²SCAN": {"shape": "One N lies on a 4-fold site of O, with 4 Al at 1.84 to 1.93 Å. A 4-fold site of O is empty, 2.34 Å from the N.", "point_group": "C1", "atoms_Å": {"N#1": "0.000 0.000 0.000", "Al#2": "0.609 -1.533 -0.819", "Al#3": "0.440 1.131 1.408", "Al#4": "0.416 1.147 -1.421", "Al#5": "-1.752 -0.193 0.781"}, "largest_force_left_eV/Å": 0.006}, "electrons_in_r²SCAN": {"net_spin_μB": 0, "least_gap_within_one_spin_at_the_k_point_eV": 3.27, "energies_of_other_net_spins_above_it_unrelaxed_eV": {"2 μB": 3.26}}, "top_of_the_host's_phonon_bands_in_r²SCAN": "877 cm⁻¹, from the force constants of a perfect cell of 190 sites. Those lack the long-range field of the longest longitudinal optical waves, which may lie higher, or in a gap. Without that field a gap among the optical bands can also close, and a mode in it then isn't listed.", "local_modes": [{"r²SCAN_wavenumber_cm⁻¹": 934, "degeneracy": 1, "lies": "6% above the host's phonon bands", "shares_of_its_kinetic_energy": {"N#1": 0.72, "Al#2": 0.07, "Al#3": 0.04}, "moves_for_a_longest_of_1": {"N#1": "-0.25 0.69 0.68", "Al#2": "0.07 -0.17 -0.12", "Al#3": "-0.01 -0.11 -0.12", "Al#4": "0.03 -0.02 -0.05", "Al#5": "0.02 -0.04 -0.05"}, "changes_of_bonds_with_those_moves": {"N#1–Al#2": 1.17, "N#1–Al#3": -1.03, "N#1–Al#4": 0.18, "N#1–Al#5": -0.47}, "direction_of_N#1's_move": "47° from the c axis", "isotopes_in_r²SCAN": [{"change": "¹⁵N in place of ¹⁴N at N#1", "wavenumber_cm⁻¹": 912, "shift_cm⁻¹": -22.0}], "by_method_cm⁻¹": {"r²SCAN": 934, "HSE06": 933, "PBEsol": 917, "RPBE": 930}, "methods'_range_as_%_of_their_mean": 1.8}], "light_atoms_in_r²SCAN": [{"atom": "N#1", "neighbours_Å": {"Al#2": 1.841, "Al#3": 1.859, "Al#4": 1.873, "Al#5": 1.928}, "principal_axes": [{"axis": "0.26 -0.68 -0.69", "force_constant_eV/Å²": 37.1, "own_wavenumber_cm⁻¹": 849, "quartiles_cm⁻¹": [810, 930, 930]}, {"axis": "-0.25 -0.73 0.63", "force_constant_eV/Å²": 24.5, "own_wavenumber_cm⁻¹": 690, "quartiles_cm⁻¹": [590, 740, 790]}, {"axis": "0.93 -0.01 0.36", "force_constant_eV/Å²": 14.9, "own_wavenumber_cm⁻¹": 538, "quartiles_cm⁻¹": [380, 530, 640]}]}], "bonds_by_method_Å": {"mean from N#1 to Al#2, Al#3 and Al#4": {"r²SCAN": 1.858, "HSE06": 1.857, "PBEsol": 1.86, "RPBE": 1.857}}, "host_crystal": {"primitive_cell_Å": ["-4.7596 0.0000 0.0000", "2.3798 -4.1219 0.0000", "-2.3798 1.3740 4.3321"], "supercell_matrices": {"80 sites": [[-2, -2, 0], [-2, 0, 0], [0, 0, -2]]}}, "run_times": ["r²SCAN relaxation, force constants and local modes, in VASP, in the small cell (79 atoms): 969 s on 16 vCPUs (AMD EPYC).", "HSE06 relaxation and displacements, in VASP, in the small cell (79 atoms): 1,110 s on 16 vCPUs (AMD EPYC).", "PBEsol relaxation and displacements, in VASP, in the small cell (79 atoms): 222 s on 16 vCPUs (AMD EPYC).", "RPBE relaxation and displacements, in VASP, in the small cell (79 atoms): 219 s on 16 vCPUs (Intel Xeon).", "r²SCAN single point at another spin, in VASP, in the small cell (79 atoms): 121 s on 16 vCPUs (AMD EPYC)."]}